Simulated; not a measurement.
{"reaction": "MoO2Cl2 + (CH3)3CNH2 → MoO2((CH3)3CNH)Cl + HCl", "what": "Protolysis in the gas: the (CH3)3CNH of (CH3)3CNH2 takes the place of Cl on Mo, and that leaves with its H.", "about": "One reaction of two uncharged molecules in the gas. The first is a precursor for atomic layer or chemical vapour deposition, a fragment of one or the product of its earlier exchanges, and the other a co-reactant, etchant, by-product or radical that it may meet. Such reactions run where doses overlap, and are only analogues of those on a surface. The reaction was listed by rule, so the same pair may react faster in another way, and its molecules may never have been made. Each is taken as a monomer, though some, such as BH3 and many of Al's, dimerise. Formulas show which atoms are joined, and no multiple bonds.", "method": {"program": "PySCF 2.15.1, in Gaussian basis sets with density fitting. Elements beyond Kr have scalar-relativistic core potentials, and lighter ones no relativity.", "search": "The learned potential OrbMol-v2 searched each molecule's shapes, conformers and spins. It sought the path from random guesses with the bonds half made, and by drawing the free molecules together, and followed each saddle down on both sides. Isomers of one complex are taken to interconvert freely.", "structures": "The lowest few forms of each molecule and the lowest path's saddles were relaxed in ωB97X-D3(BJ), in def2-TZVP with def2-SVP on C and H. So were that path's intermediates, and the reactants' complex and the deepest one where the potential binds them by over 34 kJ/mol, in one whole spin. That functional also gave the harmonic vibrations (by finite differences), the dipoles, the Mayer bond orders and the Hirshfeld charges, whose free atoms are spherical, spin-restricted Hartree–Fock ones.", "energies": "Single points on those structures in def2-TZVPD, with no counterpoise correction. ωB97M-V is the main method, and each molecule has the spin that is lowest in it. Open shells are unrestricted, and so is a singlet saddle, pair's complex or molecule with a partly filled d shell, where ωB97X-D3(BJ) finds that lower. Those states were tested for stability only in that functional, from which the others start. The d⁰ molecules of Cr, Ru and Os were tested too, unless a doubt says otherwise, but are taken as open shells only where all four functionals prefer that by 8 kJ/mol or more, since exact exchange favours it. Other singlet molecules are restricted and untested. r²SCAN has no exact exchange, and usually puts barriers too low. Spin–orbit coupling is left out, but for the levels of free O, OH and halogen atoms, which are from separate first-order PBE0 runs in our DFT code.", "CCSD(T)": "On restricted Hartree–Fock orbitals with a frozen core, in def2-TZVPP, plus MP2's change on going to def2-QZVPP. It isn't extrapolated to a complete basis. Transition metals' outer s and p shells, and the d shells of Ga to Br and In to I, are correlated in these valence bases with no counterpoise correction, which overbinds their saddles and complexes (by up to 26 kJ/mol, or 39%, in a few tests in MP2).", "thermal_terms": "Ideal gases at 1 bar, of rigid rotors with unscaled harmonic vibrations, each in one conformer. The entropy of modes under about 100 cm⁻¹ is damped by Grimme's formula. All the methods share these terms.", "rates": "Transition-state theory from the free reactants over each saddle, with Eckart's tunnelling. That is in series with their meeting, as hard spheres 5 Å across, and with the products' parting, by detailed balance with such a meeting (or for a single product, with its falling apart at kT/h). They're forward rates, in the limit of high pressure, with any complex in a steady state. An error of 10 kJ/mol changes one eightfold at 300 °C. The shared entropies' error can be tenfold too, and isn't in the spread."}, "known_errors": ["Against measurements on small molecules, ωB97M-V missed three of our five marks. Its reaction enthalpies are off by 7 kJ/mol on average (8%) in 27 cases with no transition metal, which passed, and by 20 (24%) in 14 with one, which missed. Its 16 rates of abstraction are off threefold on average, which passed. Its 12 other rates are off twentyfold, and their changes between like cases by 106%, which missed. The worst are its only two of transition metals: Ti(NMe2)4 with NH3 is ten million times too slow, for no known reason, and Fe(CO)4 with H2, which changes spin, 20,000 times too fast. Its 20 activation energies are off by 7 kJ/mol (42%), which missed. In that order CCSD(T), which lacks that Ti case, is off by 6%, 16%, elevenfold, eightfold and 21%. Four more cases have no calculated rate. Nearly all the rates are of silanes and germanes, and none is of Mo, W, Ru, Rh or Ir, nor of an exchange between centres, a silylation, an addition to an oxo or a transfer of O.", "In 47 random cases with a rate, most of them small, a separate search from other random starts gave one over ten times higher in 1 (2%), by 300,000 times, and over ten times lower in 2.", "DFT refines only the potential's lowest saddle for a stage, unless that fails. "], "molecules": {"MoO2Cl2": {"spin": "singlet", "reacting_bonds": ["Mo–Cl 2.24 Å, order 1.00"], "charges_e": ["Mo +0.89"], "dipole_D": 1.02, "symmetry_number": 2}, "(CH3)3CNH2": {"spin": "singlet", "reacting_bonds": ["H–N 1.02 Å, order 0.99"], "dipole_D": 1.29, "symmetry_number": 1}, "MoO2((CH3)3CNH)Cl": {"spin": "singlet", "reacting_bonds": ["Mo–N 1.90 Å, order 1.08"], "charges_e": ["Mo +0.88"], "dipole_D": 4.94, "symmetry_number": 1}, "HCl": {"spin": "singlet", "reacting_bonds": ["H–Cl 1.28 Å, order 0.99"], "dipole_D": 1.26, "symmetry_number": 1}}, "reaction_enthalpy_at_298_K_kJ_mol": {"ωB97M-V": 13.4, "PW6B95-D3(BJ)": 14.8, "PBE0-D3(BJ)": 13.9, "r²SCAN-D4": 17.7, "CCSD(T)": 11.2, "range": "6.5 kJ/mol, 46% of their mean size", "signs": "agree"}, "of_which_zero_point_kJ_mol": -12.3, "reaction_entropy_at_298_K_J_mol_K": -25.0, "ωB97M-V_reaction_free_energy_at_1_bar_kJ_mol": {"100 °C": 23.3, "200 °C": 26.4, "300 °C": 29.5, "400 °C": 32.5}, "paths": [{"whole_spin": "singlet", "tries": 160, "path": "The lowest found. A lower one may exist.", "stages": [{"saddle_between": "the reactants' complex and the products' complex, by descents on the potential, whose saddle is like this one", "imaginary_mode_cm-1": "589i", "enthalpy_over_the_free_reactants_at_298_K_kJ_mol": {"ωB97M-V": 36.8, "PW6B95-D3(BJ)": 37.1, "PBE0-D3(BJ)": 26.0, "r²SCAN-D4": 25.7, "range": "11.4 kJ/mol, 36% of their mean size", "signs": "agree"}, "of_which_zero_point_kJ_mol": -10.9, "entropy_at_298_K_J_mol_K": -177.7, "parting": ["Mo–Cl 3.16 Å, order 0.26", "H–N 1.42 Å, order 0.24"], "forming": ["Mo–N 2.01 Å, order 0.79", "H–Cl 1.45 Å, order 0.68"], "charge_on_the_first_reactants_atoms_e": -0.16, "structure_Å": "Mo 0.00 0.00 0.00; Cl -0.78 2.98 0.69; Cl -2.21 -0.21 0.41; O 0.31 0.51 -1.54; O 0.58 -1.56 0.08; C 2.64 -0.43 2.55; H 3.57 -0.01 2.14; H 2.36 -1.31 1.94; H 2.85 -0.78 3.58; C 1.53 0.62 2.57; C 1.95 1.85 3.38; H 1.15 2.60 3.38; H 2.18 1.57 4.42; H 2.85 2.31 2.94; C 0.23 0.03 3.13; H -0.60 0.76 3.06; H 0.36 -0.23 4.19; H -0.06 -0.90 2.61; N 1.24 1.06 1.18; H 2.08 1.39 0.71; H 0.35 2.17 1.09"}], "lowest_complexes_found": [{"what": "the reactants' complex", "enthalpy_over_the_free_reactants_at_298_K_kJ_mol": {"ωB97M-V": -83.6, "PW6B95-D3(BJ)": -81.2, "PBE0-D3(BJ)": -83.6, "r²SCAN-D4": -80.6, "range": "3.0 kJ/mol, 4% of their mean size", "signs": "agree"}, "entropy_at_298_K_J_mol_K": -178.9, "parting": ["Mo–Cl 2.35 Å, order 0.89", "H–N 1.02 Å, order 0.95"], "forming": ["Mo–N 2.29 Å, order 0.44", "H–Cl 2.52 Å, order 0.00"], "charge_on_the_first_reactants_atoms_e": -0.27}]}], "rates": {"°C": [100, 200, 300, 400], "log10_rate_constant_cm3_per_molecule_and_s": {"ωB97M-V": [-20.9, -19.7, -19.0, -18.4], "PW6B95-D3(BJ)": [-20.9, -19.8, -19.0, -18.4], "PBE0-D3(BJ)": [-19.4, -18.6, -18.0, -17.6], "r²SCAN-D4": [-19.3, -18.5, -18.0, -17.6], "range": [1.6, 1.3, 1.0, 0.8]}, "ωB97M-V_log10_chance_per_collision": [-11.3, -10.3, -9.6, -9.0], "ωB97M-V_limited_at_300_°C_by": "a saddle", "ωB97M-V_tunnelling_factor_at_the_highest_saddle": [1.3, 1.2, 1.1, 1.1]}, "run_times": ["search over shapes, conformers and spins, with the learned potential OrbMol-v2, 4 runs (2 to 19 atoms): 10 to 83 s each on 4 vCPUs (AMD EPYC).", "ωB97X-D3(BJ) relaxations and vibrations, and single points in four functionals, in PySCF, 2 runs (5 to 19 atoms): 182 to 1,746 s each on 8 vCPUs (Intel Xeon).", "ωB97X-D3(BJ) relaxations and vibrations, and single points in four functionals, in PySCF, 2 runs (2 to 16 atoms): 8 to 340 s each on 4 vCPUs (AMD EPYC).", "search for a reaction's path, with the learned potential OrbMol-v2, 2 runs (21 atoms): 448 to 843 s each on 16 vCPUs (AMD EPYC, Intel Xeon).", "ωB97X-D3(BJ) saddle search and vibrations, and single points in four functionals, in PySCF (21 atoms): 1,525 s on 16 vCPUs (AMD EPYC).", "ωB97X-D3(BJ) relaxation of a complex, its vibrations, and single points in four functionals, in PySCF (21 atoms): 3,051 s on 16 vCPUs (AMD EPYC).", "CCSD(T) in a triple-zeta basis, and MP2 in that and a quadruple-zeta one, in PySCF (5 atoms): 304 s on 8 vCPUs (AMD EPYC).", "CCSD(T) in a triple-zeta basis, and MP2 in that and a quadruple-zeta one, in PySCF (16 atoms): 439 s on 16 vCPUs (AMD EPYC).", "CCSD(T) in a triple-zeta basis, and MP2 in that and a quadruple-zeta one, in PySCF (19 atoms): 7,239 s on 32 vCPUs (AMD EPYC).", "CCSD(T) in a triple-zeta basis, and MP2 in that and a quadruple-zeta one, in PySCF (2 atoms): 4 s on 4 vCPUs (AMD EPYC)."]}